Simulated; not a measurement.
{"series": "Ordered monolayers: R = benzyl; bare Mo(110); 4.77 molecules per nm²", "what_changes": "the head", "about": "These values are gathered from the members' own records, and the series may have further members that aren't given here. A pair of members is compared in the methods that have both. The methods disagree on it if two put it in opposite orders, each by more than any stated margin, and it's otherwise too close to tell if one is within that margin. Signs are counted likewise. A percentage is null where the mean size is within the margin. Agreement between methods doesn't show that they're right.", "quantities": [{"quantity": "the energy of the equation, per molecule, in eV", "methods_and_checks": ["Plane-wave PAW DFT in VASP 6.6.1, at 0 K with no vibrations. rev-vdW-DF2 relaxed the structures, and r²SCAN+rVV10, optB88-vdW and BEEF-vdW are single points on those. These calculations missed our marks against measured monolayers, as their changes of work function are off by 69 to 87%, mostly too negative, and their energies are unchecked. A second, harder search of 55 random layers found a packing over 0.1 eV lower for 3 of them, by up to 0.3 eV (16%). It moved their changes of work function, which depend strongly on the packing, by about 0.14 eV (12%) on average, and by up to 1.6 eV."], "members": [{"member": "R–COOH → RCOO* + ½ H₂", "note": "A carboxylate has bent over, and binds through its carbon too, with two single C–O bonds. Its dipole is unlike the upright form's.", "rev-vdW-DF2": -2.67, "r²SCAN+rVV10": -2.85, "optB88-vdW": -2.85, "BEEF-vdW": -1.95}, {"member": "R–PO(OH)₂ → RPO₃H* + ½ H₂", "rev-vdW-DF2": -2.99, "r²SCAN+rVV10": -3.23, "optB88-vdW": -3.26, "BEEF-vdW": -2.21}, {"member": "R–SH → RS* + ½ H₂", "rev-vdW-DF2": -2.77, "r²SCAN+rVV10": -2.97, "optB88-vdW": -2.87, "BEEF-vdW": -2.2}], "agreement": {"margin": 0.1, "all methods": {"on_each_member's_sign": {"agree": 3, "disagree": 0}, "on_each_pair's_order": {"agree": 1, "disagree": 0, "too_close_to_tell": 2}}, "r²SCAN+rVV10 against rev-vdW-DF2": {"on_each_member's_sign": {"agree": 3, "disagree": 0}, "on_each_pair's_order": {"agree": 2, "disagree": 0, "too_close_to_tell": 1}, "mean_difference": -0.207, "mean_absolute_difference_as_percent_of_the_mean_size": 7.4, "mean_absolute_difference_in_changes_between_members_as_percent_of_their_mean_size": 18.7}, "optB88-vdW against rev-vdW-DF2": {"on_each_member's_sign": {"agree": 3, "disagree": 0}, "on_each_pair's_order": {"agree": 2, "disagree": 0, "too_close_to_tell": 1}, "mean_difference": -0.183, "mean_absolute_difference_as_percent_of_the_mean_size": 6.5, "mean_absolute_difference_in_changes_between_members_as_percent_of_their_mean_size": 53.1}, "BEEF-vdW against rev-vdW-DF2": {"on_each_member's_sign": {"agree": 3, "disagree": 0}, "on_each_pair's_order": {"agree": 1, "disagree": 0, "too_close_to_tell": 2}, "mean_difference": 0.69, "mean_absolute_difference_as_percent_of_the_mean_size": 24.6, "mean_absolute_difference_in_changes_between_members_as_percent_of_their_mean_size": 65.6}}}, {"quantity": "the change of work function, in eV", "methods_and_checks": ["Plane-wave PAW DFT in VASP 6.6.1, at 0 K with no vibrations. rev-vdW-DF2 relaxed the structures, and r²SCAN+rVV10, optB88-vdW and BEEF-vdW are single points on those. These calculations missed our marks against measured monolayers, as their changes of work function are off by 69 to 87%, mostly too negative, and their energies are unchecked. A second, harder search of 55 random layers found a packing over 0.1 eV lower for 3 of them, by up to 0.3 eV (16%). It moved their changes of work function, which depend strongly on the packing, by about 0.14 eV (12%) on average, and by up to 1.6 eV."], "members": [{"member": "R–COOH → RCOO* + ½ H₂", "note": "A carboxylate has bent over, and binds through its carbon too, with two single C–O bonds. Its dipole is unlike the upright form's.", "rev-vdW-DF2": -0.71, "r²SCAN+rVV10": -0.73, "optB88-vdW": -0.65, "BEEF-vdW": -0.53}, {"member": "R–PO(OH)₂ → RPO₃H* + ½ H₂", "rev-vdW-DF2": -2.33, "r²SCAN+rVV10": -2.39, "optB88-vdW": -2.31, "BEEF-vdW": -2.15}, {"member": "R–SH → RS* + ½ H₂", "rev-vdW-DF2": -1.65, "r²SCAN+rVV10": -1.71, "optB88-vdW": -1.6, "BEEF-vdW": -1.49}], "agreement": {"margin": 0.3, "all methods": {"on_each_member's_sign": {"agree": 3, "disagree": 0}, "on_each_pair's_order": {"agree": 3, "disagree": 0}}, "r²SCAN+rVV10 against rev-vdW-DF2": {"on_each_member's_sign": {"agree": 3, "disagree": 0}, "on_each_pair's_order": {"agree": 3, "disagree": 0}, "mean_difference": -0.0467, "mean_absolute_difference_as_percent_of_the_mean_size": 3.0, "mean_absolute_difference_in_changes_between_members_as_percent_of_their_mean_size": 2.5}, "optB88-vdW against rev-vdW-DF2": {"on_each_member's_sign": {"agree": 3, "disagree": 0}, "on_each_pair's_order": {"agree": 3, "disagree": 0}, "mean_difference": 0.0433, "mean_absolute_difference_as_percent_of_the_mean_size": 2.8, "mean_absolute_difference_in_changes_between_members_as_percent_of_their_mean_size": 2.5}, "BEEF-vdW against rev-vdW-DF2": {"on_each_member's_sign": {"agree": 3, "disagree": 0}, "on_each_pair's_order": {"agree": 3, "disagree": 0}, "mean_difference": 0.173, "mean_absolute_difference_as_percent_of_the_mean_size": 11.1, "mean_absolute_difference_in_changes_between_members_as_percent_of_their_mean_size": 1.2}}}]}